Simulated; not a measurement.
{"formula": "K2PdH2F8", "space_group": "P2_1/c", "property": "Bader charges", "method": {"name": "r²SCAN, with Bader's analysis of the density", "program": "our DFT code", "known_error": "In our tests on over 100 crystals, our DFT code's and VASP's mean charges of an element differed by 0.01 e in the median, and by about 0.3 e at most, in perchlorates, where our DFT code's match a calculation with all the electrons."}, "notes": ["Sites are numbered by element in the order of the structure's list, and are given only where an element's atoms differ by 0.05 e or more.", "A Bader charge is not an oxidation state: in a salt it's usually smaller, and in an alloy it also counts how the atoms share the space.", "Our own script averages the atoms' charges, and gives any maximum of the density on a bond between two like atoms of a non-metal or metalloid to those atoms.", "The remaining notes are on the crystal's structure and ground state.", "In our tests on compounds of Rh, Ir, Pd, Pt or Au with oxygen or a halogen, the gap in r²SCAN was typically 30 to 50% narrower than HSE06's, which may itself be too wide."], "structure": {"cell": {"a": 5.349, "b": 7.942, "c": 8.519, "beta": 92.38}, "sites": [["K", "4e", 0.427, 0.1877, 0.7165], ["Pd", "2a", 0, 0, 0], ["H", "4e", 0.1439, 0.6609, 0.0495], ["F", "4e", 0.0922, 0.2318, 0.9665], ["F", "4e", 0.1727, 0.0035, 0.2014], ["F", "4e", 0.2969, 0.5713, 0.4026], ["F", "4e", 0.3019, 0.6034, 0.0569]], "relaxed_in": "r²SCAN", "starting_structure": "a guess, made by putting other elements into another crystal's structure, and relaxing or resizing it with learned potentials"}, "values": {"mean_charges_e": {"K": 0.92, "Pd": 1.89, "H": 0.75, "F": -0.65}, "charges_of_unlike_sites_e": {"F1": -0.62, "F2": -0.61, "F3": -0.61, "F4": -0.78}, "mean_basin_volumes_Å3": {"K": 19.1, "Pd": 10.3, "H": 1.1, "F": 16.1}}, "ground_state": {"method": "r²SCAN", "program": "our DFT code", "energy_above_hull_meV_per_atom": 0, "magnetic_order": "none"}, "run_times": {"this_property": ["Our DFT code, r²SCAN single point with Bader charges (26 atoms, 112 k-points): 12 s on 16 vCPUs (AMD EPYC)."]}}